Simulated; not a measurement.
{"film": "amorphous In–Zn oxide (In:Zn = 1:5)", "defect": "one H in an oxygen vacancy", "series": "Single H atoms in oxygen vacancies in amorphous In–Zn oxide (In:Zn = 1:5), from site to site", "method": "Plane-wave PAW DFT in our DFT code, at the one k-point (¼, ¼, ¼) and at the film's own fixed lattice. r²SCAN found the structures, with the middle of a smooth cutoff at 330 eV in the searches and then at 540 eV. HSE06, DD-PBE0 and HISS are single points at those structures, at 510 eV. DD-PBE0 has 1/ε∞ = 0.253 of exact exchange, by the film's calculated ε∞, and HISS is a double range-separated hybrid. An even number of electrons was relaxed without spin, and then tested for a lower magnetic state in r²SCAN, but in the hybrids only at saddles with a narrow gap. \"HSE06, relaxed\" is no single point, but has each structure converged again in HSE06. At each charge DFT relaxed starting structures about the site, and for a full shell that stayed there a learned potential proposed more. The lowest form at the site was taken, which needn't be the lowest in the cell. Where hops were searched, it then settled, step by step, into any lower minimum that it reaches with its electrons kept, either over less than 0.2 eV or, if that minimum is no hop away, by a way no higher than its lowest hop. Values are for the settled form unless they say otherwise. Only forms with the H on metal were searched, and a hydroxyl beside trapped electrons may lie lower. Further electrons count as the defect's if a metal within 4.2 Å of the H has a good share of them, so their trap may be a new bond beside it. Some starts at −1 moved metals or an O by 1 to 3 Å to make room for one, and how fast such a form arises is unknown. The learned potential followed up only the first round of those starts, and only where that gave a new or lower form. A hop moves an O or H by over 1.5 Å to another site, or changes what an H is bonded to. It keeps any trapped electrons at every minimum and saddle on its way, and in r²SCAN has a barrier back of at least 0.15 eV. Its barrier is r²SCAN's highest saddle over the start, with no zero-point energy or correction for images. Where it has several, those within 0.1 eV of that one were tested too, and some lower ones, as where its prefactor is large. Its rate adds the waiting time over any of them that lengthens the wait by a quarter or more in some method. An untested one may still be the slowest. A rate is along that one way, and counts no time in any minimum but the start. A hop's end may fall further. A single hop may be undone, so these aren't the activation energies of diffusion. Climbing-image nudged elastic bands (NEBs) ran towards the likeliest neighbouring minima. A saddle was sought at each hump, and any that converged was relaxed down both sides, until saddles, or NEBs with no hump, joined the two ends, or a few rounds had run. The lowest hops found are given, with each sort of end in turn. Rates are from harmonic transition-state theory with quantum modes and no thermal expansion, times Skodje and Truhlar's tunnelling factor for a parabolic barrier. A prefactor is one saddle's rate divided by exp(−barrier/kT), so it includes the zero-point energy, which the barrier leaves out. Every method's rate has r²SCAN's prefactor, in which any other mode within 15 cm⁻¹ of zero counts as 15. The modes are the whole cell's, at the lower cutoff. Structures and charges are r²SCAN's. In, Ga and Zn count as bonded to O within 2.65, 2.35 and 2.5 Å, and to H within 2.45, 2.2 and 2.25. A bond to O is broken or made if it passes that by 0.15 Å on both sides. Coordinates are in Å from the O, the vacant site, the H or the middle of two H.", "film's_making": "The film is modelled by 6 cubic, periodic and stoichiometric cells of 150 atoms, with no surface and no hydrogen of their own. A learned potential cooled each from a melt, at 30 K/ps from 1,900 to 700 K, at no pressure. Most compositions were cooled more slowly, but those like this one then tend to crystallise. 2 more of this film's cells were dropped for beginning to crystallise. r²SCAN relaxed the cells to zero pressure, though a cube keeps a shear stress of about 1 GPa, and aged them: it put a vacancy (neutral, and +2) or a proton at each O, or a hydride beside each metal atom, relaxed, undid that and relaxed again, and kept any form that was over 0.04 eV lower with no O–O or metal–metal bond. A wider search can still find lower ones. A sputtered or ALD film isn't made so, and its structure may differ.", "known_errors": "At 34 sites r²SCAN's search was repeated with twice the effort and another seed. Of their 50 lowest barriers, 37 stayed within 0.05 eV. The rest moved by a median of 24%, and three several-fold, mostly as the defect began in another form. At the full cutoff and with opposite finite differences, 12 hops' r²SCAN prefactors moved by 0.08 of a decade (root mean square; 20%), but the harmonic approximation itself wasn't tested. Converged again in cells eight times as large, in r²SCAN at the lower cutoff, 61 barriers moved by 0.10 eV (root mean square; 12% of their mean), and most where the defect rearranges the film widely. Nine more had saddles whose filled level lay over r²SCAN's conduction edge or within 0.3 eV of it, and at least four of those ionised. Even with their electrons kept at the defect, the nine fell by 25% on average (17% in HSE06 at those structures), and two by over 75%. At the same structures, 31 r²SCAN barriers differed in VASP by 0.05 eV (root mean square; 6%). Against the RPA at the same structures, 36 barriers of defects with H were on average 12% lower in r²SCAN, and 7 to 8% in HSE06 and DD-PBE0, while HISS's scattered by 12%. For 24 of bare vacancies, the root mean square difference was 5% in HSE06 and DD-PBE0, 10% in r²SCAN and 14% in HISS.", "lab_check": "We found no measured barrier or rate that is known to be this defect's, so these values are unchecked. Models of films' anneals and transistors' drift that were built on like calculations have missed their tests against measurements.", "cell": {"atoms": "In12 Zn60 O78", "side_Å": 12.22, "film's_density_g/cm³": 5.92}, "site": "cell 6, site 120 (Zn4), an O that was chosen at random, apart from its cell's others", "charges": [{"charge": "+1", "start": {"vacant_O_site_in_the_perfect_film": {"its_metals_(and_how_many_O_each_has)": "Zn at 1.96 Å (4 O), Zn at 1.99 Å (4 O), Zn at 2.01 Å (4 O), Zn at 2.09 Å (4 O)", "Bader_charge_e": -1.29, "electron's_potential_energy_over_the_mean_at_O_eV": 0.04}, "hydrogen_is": "H on metal", "hydrogen": [{"nearest_O_Å": 2.568, "its_metals": "Zn at 1.67 Å (3 O), Zn at 1.69 Å (3 O)", "Bader_charge_e": -0.43}]}, "search": "36 relaxations at neighbouring places, 28 NEBs and 33 saddles", "hops": [{"hop": "H moves among the metals", "saddles_on_the_way": 1, "H_moves_Å": [1.6], "film's_change": {"furthest_move": "O by 1.17 Å", "move_over_0.5_Å": "4 O, 4 Zn and 1 In", "bonds_broken": "7 Zn–O", "bonds_made": "1 In–O and 8 Zn–O"}, "saddle": {"its_unstable_mode_moves_most": "H", "hydrogen": [{"nearest_O_Å": 2.484, "its_metals": "Zn at 1.76 Å (3 O), Zn at 1.98 Å (4 O), Zn at 2.21 Å (4 O)", "Bader_charge_e": -0.48}], "atoms_within_3.5_Å_of_the_moving_H_xyz": "H 0.00 0.00 0.00; Zn -0.71 -0.13 -1.60; Zn -0.51 1.91 0.07; Zn 2.18 0.29 -0.17; Zn 0.37 0.35 2.38; O 1.55 1.69 0.96; O -2.41 -0.60 -0.53; Zn -1.83 -1.41 1.22; O -0.83 1.84 -1.94; O 1.98 0.08 -2.09; O 2.78 -1.59 -0.05; O -1.49 -0.23 2.83; O -2.34 2.03 0.85; O -0.47 -2.75 1.68; In 1.61 -2.62 1.32; O 1.75 -0.96 2.71", "imaginary_wavenumber_cm⁻¹": 137}, "end": {"hydrogen_is": "H on metal", "hydrogen": [{"nearest_O_Å": 2.627, "its_metals": "Zn at 1.69 Å (3 O), Zn at 1.78 Å (3 O)", "Bader_charge_e": -0.46}]}, "end_over_the_start_eV": {"r²SCAN": 0.62, "HSE06": 0.68, "DD-PBE0": 0.69, "HISS": 0.79, "HSE06, relaxed": 0.69}, "barrier_eV": {"r²SCAN": 0.77, "HSE06": 0.82, "DD-PBE0": 0.84, "HISS": 1.03, "HSE06, relaxed": 0.77}, "barrier's_range_across_methods": {"eV": 0.26, "percent_of_their_mean": 30}, "zero-point_change_eV": -0.12, "rates": {"100 °C": {"prefactor_THz": 3400.0, "log10_of_the_rate_per_second": {"r²SCAN": 5.1, "HSE06": 4.4, "DD-PBE0": 4.2, "HISS": 1.6, "HSE06, relaxed": 5.1}, "range_in_decades": 3.5, "H's_rate_over_D's": 1.4}, "250 °C": {"prefactor_THz": 2000.0, "log10_of_the_rate_per_second": {"r²SCAN": 7.8, "HSE06": 7.3, "DD-PBE0": 7.2, "HISS": 5.4, "HSE06, relaxed": 7.8}, "range_in_decades": 2.5, "H's_rate_over_D's": 1.3}, "400 °C": {"prefactor_THz": 1500.0, "log10_of_the_rate_per_second": {"r²SCAN": 9.4, "HSE06": 9.0, "DD-PBE0": 8.9, "HISS": 7.5, "HSE06, relaxed": 9.4}, "range_in_decades": 1.9, "H's_rate_over_D's": 1.2}}, "notes": ["Its prefactor is unusually large, as the modes are much softer at the saddle. The harmonic rate may be too high."]}, {"hop": "from H on metal to a hydroxyl", "saddles_on_the_way": 1, "H_moves_Å": [2.06], "film's_change": {"furthest_move": "O by 0.71 Å", "move_over_0.5_Å": "2 O and 1 Zn", "bonds_broken": "1 Zn–O", "bonds_made": "2 Zn–O"}, "saddle": {"its_unstable_mode_moves_most": "H", "hydrogen": [{"nearest_O_Å": 1.334, "next_O_Å": 2.8, "between_those_O_Å": 3.24, "nearest_O's_metals": "Zn at 1.98 Å (4 O), Zn at 2.06 Å (4 O), Zn at 2.09 Å (4 O)", "its_metals": "Zn at 1.83 Å (3 O), Zn at 2.06 Å (3 O), Zn at 2.17 Å (4 O), Zn at 2.24 Å (4 O)", "Bader_charge_e": 0.04}], "atoms_within_3.5_Å_of_the_moving_H_xyz": "H 0.00 0.00 0.00; O -0.82 -0.78 -0.72; Zn 0.04 1.83 -0.16; Zn 0.99 0.38 1.76; Zn 0.50 -0.04 -2.11; Zn -1.03 -1.60 1.19; O -1.85 2.03 0.53; O -0.74 -0.31 2.69; O 0.03 1.90 -2.27; O 0.44 -2.85 1.35; Zn 3.17 0.31 -0.24; O 2.47 0.18 -2.05; Zn -1.97 1.19 2.36; Zn -1.80 -1.96 -1.97", "imaginary_wavenumber_cm⁻¹": 1348}, "end": {"hydrogen_is": "a hydroxyl", "hydrogen": [{"nearest_O_Å": 0.981, "next_O_Å": 2.74, "between_those_O_Å": 3.01, "nearest_O's_metals": "Zn at 1.97 Å (4 O), Zn at 2.06 Å (4 O), Zn at 2.32 Å (5 O)", "Bader_charge_e": 0.5}], "trapped_electrons": {"of_the_highest_filled_level": "Zn with 2 O has 16% (and gains 0.64 e), Zn with 3 O has 9% (and gains 0.30 e), Zn with 3 O has 8% (and gains 0.22 e)", "closest_of_those_metals": "Zn–Zn at 2.54 Å, against 2.64 in the perfect film"}}, "end_over_the_start_eV": {"r²SCAN": 0.34, "HSE06": 0.29, "DD-PBE0": 0.3, "HISS": 0.44, "HSE06, relaxed": 0.32}, "barrier_eV": {"r²SCAN": 1.12, "HSE06": 1.16, "DD-PBE0": 1.17, "HISS": 1.41, "HSE06, relaxed": 1.18}, "barrier's_range_across_methods": {"eV": 0.29, "percent_of_their_mean": 24}, "zero-point_change_eV": -0.11, "rates": {"100 °C": {"prefactor_THz": 620.0, "log10_of_the_rate_per_second": {"r²SCAN": -0.3, "HSE06": -0.9, "DD-PBE0": -1.1, "HISS": -4.2, "HSE06, relaxed": -1.2}, "range_in_decades": 3.9, "H's_rate_over_D's": 5.3}, "250 °C": {"prefactor_THz": 140.0, "log10_of_the_rate_per_second": {"r²SCAN": 3.3, "HSE06": 3.0, "DD-PBE0": 2.8, "HISS": 0.6, "HSE06, relaxed": 2.7}, "range_in_decades": 2.8, "H's_rate_over_D's": 2.5}, "400 °C": {"prefactor_THz": 81.0, "log10_of_the_rate_per_second": {"r²SCAN": 5.5, "HSE06": 5.2, "DD-PBE0": 5.1, "HISS": 3.4, "HSE06, relaxed": 5.0}, "range_in_decades": 2.1, "H's_rate_over_D's": 1.9}}}, {"hop": "from H on metal to a hydroxyl", "saddles_on_the_way": 1, "H_moves_Å": [1.7], "film's_change": {"furthest_move": "Zn by 0.53 Å", "move_over_0.5_Å": "1 Zn", "bonds_made": "1 Zn–O"}, "saddle": {"its_unstable_mode_moves_most": "H", "hydrogen": [{"nearest_O_Å": 1.32, "next_O_Å": 2.62, "between_those_O_Å": 2.94, "nearest_O's_metals": "Zn at 1.96 Å (4 O), Zn at 1.98 Å (4 O), Zn at 2.18 Å (4 O), Zn at 2.18 Å (5 O)", "its_metals": "Zn at 1.82 Å (3 O), Zn at 1.88 Å (3 O), Zn at 2.16 Å (4 O)", "Bader_charge_e": 0.04}], "atoms_within_3.5_Å_of_the_moving_H_xyz": "H 0.00 0.00 0.00; O 1.23 0.44 0.19; Zn -0.80 -1.07 1.23; Zn -1.68 0.35 -0.76; Zn 1.57 -1.11 -0.99; Zn 0.71 2.28 -0.21; O -0.58 0.44 2.51; O -1.29 2.37 -0.54; Zn 1.57 0.41 2.35; O 0.86 -2.28 1.59; O 0.71 -1.24 -2.72; Zn -1.29 -1.47 -2.66; O 1.00 2.32 -2.24; O -1.69 0.51 -2.90; Zn 3.40 0.55 0.05", "imaginary_wavenumber_cm⁻¹": 1267}, "end": {"hydrogen_is": "a hydroxyl", "hydrogen": [{"nearest_O_Å": 0.999, "next_O_Å": 2.41, "between_those_O_Å": 2.91, "nearest_O's_metals": "Zn at 2.03 Å (4 O), Zn at 2.03 Å (4 O), Zn at 2.25 Å (5 O), Zn at 2.27 Å (4 O)", "Bader_charge_e": 0.48}], "trapped_electrons": {"of_the_highest_filled_level": "Zn with 3 O has 16% (and gains 0.50 e), Zn with 3 O has 14% (and gains 0.44 e)", "closest_of_those_metals": "Zn–Zn at 2.52 Å, against 3.04 in the perfect film"}}, "end_over_the_start_eV": {"r²SCAN": 0.88, "HSE06": 0.89, "DD-PBE0": 0.91, "HISS": 1.19, "HSE06, relaxed": 0.87}, "barrier_eV": {"r²SCAN": 1.17, "HSE06": 1.24, "DD-PBE0": 1.26, "HISS": 1.5, "HSE06, relaxed": 1.26}, "barrier's_range_across_methods": {"eV": 0.33, "percent_of_their_mean": 26}, "zero-point_change_eV": -0.09, "rates": {"100 °C": {"prefactor_THz": 530.0, "log10_of_the_rate_per_second": {"r²SCAN": -1.1, "HSE06": -2.0, "DD-PBE0": -2.3, "HISS": -5.6, "HSE06, relaxed": -2.3}, "range_in_decades": 4.5, "H's_rate_over_D's": 3.3}, "250 °C": {"prefactor_THz": 180.0, "log10_of_the_rate_per_second": {"r²SCAN": 3.0, "HSE06": 2.3, "DD-PBE0": 2.1, "HISS": -0.2, "HSE06, relaxed": 2.1}, "range_in_decades": 3.2, "H's_rate_over_D's": 2.1}, "400 °C": {"prefactor_THz": 120.0, "log10_of_the_rate_per_second": {"r²SCAN": 5.3, "HSE06": 4.8, "DD-PBE0": 4.7, "HISS": 2.8, "HSE06, relaxed": 4.7}, "range_in_decades": 2.5, "H's_rate_over_D's": 1.8}}}]}], "note_on_the_runs": "A run of rough relaxations has up to four, with the time of all and the steps of the longest.", "run_times": ["rough r²SCAN relaxations of a search, in our DFT code, 9 runs (150 atoms): 164 to 354 s each on 8 vCPUs (AMD EPYC).", "rough r²SCAN bands, with their saddles and descents, in our DFT code, 28 runs (150 atoms): 108 to 1,158 s each on 8 vCPUs (AMD EPYC).", "r²SCAN saddle search and single point, in our DFT code, 3 runs (150 atoms): 125 to 226 s each on 8 vCPUs (AMD EPYC).", "single points in HSE06, DD-PBE0, HISS, with the search for lower states, in our DFT code, 6 runs (150 atoms): 439 to 699 s each on 16 vCPUs (AMD EPYC, Intel Xeon).", "HSE06 saddle search and single point, in our DFT code, 3 runs (150 atoms): 346 to 1,756 s each on 16 vCPUs (AMD EPYC, Intel Xeon).", "r²SCAN relaxation and single point, in our DFT code, 3 runs (150 atoms): 116 to 138 s each on 8 vCPUs (AMD EPYC).", "HSE06 relaxation and single point, in our DFT code, 3 runs (150 atoms): 349 to 545 s each on 16 vCPUs (AMD EPYC, Intel Xeon).", "the whole cell's rough r²SCAN force constants, by finite differences, in our DFT code, 4 runs (150 atoms): 7,613 to 9,763 s each on 4 vCPUs (AMD EPYC)."]}